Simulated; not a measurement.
{"formula": "Lu7YO12", "space_group": "I2_12_12_1", "property": "orbital make-up of the electronic states", "method": {"name": "r²SCAN, with Löwdin's projections of the states", "program": "our DFT code", "known_error": "In our tests on 61 crystals, our DFT code and VASP agreed within 0.05 eV on a centre and 1 point on a share nine times in ten, but another choice of orbitals often changes a share by 10 to 60% of itself, and typically moves a centre by 0.1 eV, or by 0.3 for an early metal's d and 0.7 for a metal's p."}, "notes": ["Our DFT code projects the states on free atoms' orbitals, made orthogonal by Löwdin's method, and our own script averages over energy, so counts and shares are approximate.", "A shell's centre is the mean energy of the middle 80% of its filled states, over all its element's atoms, and its marks are the means around their 10% and 90% points. Its count includes its share of the bonds, so a formally empty shell has one too.", "What a shell has below the lowest energy that is counted, as in the 2s bands of N, O and F, is left out, so its count can be short.", "Energies are from the valence-band top, and states are counted down to −12 eV. A shell may have gaps between its marks, so its centre is a mean and needn't be a level. Weight in a distant band can pull a mark far out, and the centre too.", "The shares of the highest filled and the lowest empty state are means over any states that are degenerate with them. Those within 0.3 eV can differ, since a flatter band nearby can outweigh that state.", "The d shells of Lu and Y are wide enough to take in part of the neighbours' states, so their weight in the filled states can be too high.", "r²SCAN puts Lu's filled 4f levels too high, so their centre is too shallow, and their share of the highest filled states can be too high.", "These states are calculated without spin–orbit coupling, which would split Lu 4f.", "The remaining notes are on the crystal's structure and ground state.", "The gap in r²SCAN is typically 20 to 30% too narrow, by our tests."], "caution": "Some of these results are doubtful; see the notes after them.", "structure": {"cell": {"a": 10.386, "b": 10.392, "c": 10.393}, "sites": [["Lu", "4a", 0.2159, 0, 0.25], ["Lu", "4a", 0.718, 0, 0.25], ["Lu", "4b", 0.25, 0.2831, 0], ["Lu", "4b", 0.25, 0.7843, 0], ["Lu", "4c", 0, 0.25, 0.2169], ["Lu", "8d", 0.0008, 0.4998, 0.4985], ["Y", "4c", 0, 0.25, 0.7176], ["O", "8d", 0.0972, 0.1418, 0.3698], ["O", "8d", 0.0993, 0.3604, 0.8722], ["O", "8d", 0.1296, 0.4019, 0.1426], ["O", "8d", 0.1312, 0.0945, 0.6393], ["O", "8d", 0.1413, 0.1302, 0.0976], ["O", "8d", 0.1431, 0.3704, 0.5971]], "relaxed_in": "r²SCAN", "starting_structure": "a guess, made by putting other elements into another crystal's structure, and relaxing or resizing it with learned potentials"}, "values": {"filled_shells": {"Lu 5d": {"electrons_per_atom": 1.2, "centre_eV": -2.56, "lower_mark_eV": -3.6, "upper_mark_eV": -1.1}, "Lu 4f": {"electrons_per_atom": 14.0, "centre_eV": -1.61, "lower_mark_eV": -2.2, "upper_mark_eV": -1.0}, "Y 4d": {"electrons_per_atom": 1.2, "centre_eV": -2.52, "lower_mark_eV": -3.6, "upper_mark_eV": -1.0}, "O 2p": {"electrons_per_atom": 4.9, "centre_eV": -2.02, "lower_mark_eV": -3.4, "upper_mark_eV": -0.5}}, "shares_within_0.3_eV_of_the_valence_band_top_percent": {"O 2p": 71, "Lu 4f": 25, "Lu 5d": 2, "the rest": 2}, "shares_within_0.3_eV_of_the_conduction_band_bottom_percent": {"Lu 5d": 18, "O 2p": 7, "Y 4d": 2, "the rest": 72}, "shares_of_the_highest_filled_state_percent": {"O 2p": 74, "Lu 4f": 24, "Lu 5d": 1, "the rest": 2}, "shares_of_the_lowest_empty_state_percent": {"Lu 5d": 16, "O 2p": 5, "Y 4d": 2, "the rest": 77}}, "ground_state": {"method": "r²SCAN", "program": "our DFT code", "energy_above_hull_meV_per_atom": 2, "magnetic_order": "none"}, "notes_on_the_results": {"notes": ["The rest of the states lies in shells that aren't named, such as most elements' outer s, or in no orbital, as between the atoms. At the conduction-band bottom it is so large that the named shells are a poor description. Most metals' empty p shells aren't projected on, so their neighbours' counts and shares take in part of that weight."]}, "run_times": {"this_property": ["Our DFT code, r²SCAN single point with density of states (40 atoms, 4×4×4 k-mesh, 8×8×8 k-mesh for the density of states): 4.7 min on 16 vCPUs (AMD EPYC)."]}}